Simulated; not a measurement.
{"material": "C2/m Lu₂Si₂O₇(110) on P6₃/mmc LaSeF(10-10)", "family": "junctions of semiconductors and insulators", "design": {"substrate": "LaSeF", "film": "Lu2Si2O7", "fit": 1}, "method": "One abrupt interface between two stoichiometric slabs in vacuum, at 0 K, with the film strained to the substrate. Indices are on the axes of each space group's standard setting. Each crystal was relaxed beforehand in r²SCAN+rVV10 in VASP. The learned potential PET-MAD ranked its faces and endings, and with D3 chose the arrangement, and but for magnetic metals and some other magnets set the film's thinning and inner displacements and each slab's far face, which DFT holds as they are. r²SCAN+rVV10 in our DFT code (PAW, 480 eV, dipole correction) relaxed up to 6 Å on each side of the interface, and the same atoms of each slab alone, for up to three pairs of endings. The values are those of the pair with the highest work of separation less the cost of its two cuts, which is the potential's less what the bare slabs gain in DFT. Band edges are those of the unstrained bulk crystals in HSE06, plus any spin–orbit shift from r²SCAN in VASP, lined up by the atoms' potentials in each slab's middle, and followed to the interface along any field there.", "check_against_measurements": {"summary": "The valence offsets were compared with published measurements on 103 pairs, whatever face was measured, and the conduction offsets on 40, many of them derived from measured gaps. They were 0.91 and 0.93 eV off (root mean square). Half of the valence offsets were within 0.38 eV, but 19 missed by over 1 eV, and the worst by 3.9 eV. Sorted afterwards, those with a face that is said to be made neutral by a partly filled plane, or with a warning of a field, did no better than predicting no change, and those with a gap of over 6 eV were about 1.2 eV off. The work and the dipole are unchecked. About a fifth of the library was added after this comparison: most of its magnets, ordered alloys and semimetals, every crystal of over 24 atoms, and those with Pr, Nd or a noble gas.", "properties": {"valence offset": {"bar": "missed, with a mean error in a change of 0.92 eV, against a bar of 0.35 and 1.76 for predicting no change", "least_change_taken_as_resolved": "0.95 eV"}, "conduction offset": {"bar": "missed, with a mean error in a change of 0.70 eV, against a bar of 0.35 and 1.42 for predicting no change", "least_change_taken_as_resolved": "0.95 eV"}}}, "known_limit": "Where our DFT code holds a lanthanide's 4f shell in the core, it uses pslibrary's PAW files with an added f projector. That projector was set by agreement with VASP, so a repeat in VASP isn't wholly independent.", "warnings": ["The 4f electrons of Lu are held in the core, as for a trivalent atom, by pslibrary's PAW files with an added f projector that was set by agreement with VASP.", "Nothing tests how far the two crystals would react in time, or whether this interface could be grown. Other faces, endings or oxygen contents can give very different values."], "caution": "Some of these results are doubtful; see the notes after them.", "substrate": {"formula": "LaSeF", "space_group": "P6_3/mmc", "lattice_lengths_A": [4.205, 4.205, 8.193], "face": "(10-10)", "cells_in_the_ending": 1, "outer_planes_before_relaxing": "F, La at 1.2 Å, Se₂ at 2.4 Å", "on_the_relaxed_bare_face": "each element's outermost atom lies at a depth of 0.0 Å for F, 1.2 Å for La and 2.3 Å for Se", "hse06_gap_eV": 2.45, "r2scan_rvv10_gap_without_spin_orbit_coupling_eV": 2.08, "spin_orbit_coupling_included": true, "bare_ionisation_energy_eV": 5.48, "bare_electron_affinity_eV": 3.03}, "film": {"formula": "Lu2Si2O7", "space_group": "C2/m", "lattice_lengths_A": [6.701, 8.735, 4.699], "face": "(110)", "cells_in_the_ending": 1, "outer_planes_before_relaxing": "O₂, Lu at 0.4 Å, Si at 0.9 Å, O at 1.6 Å", "on_the_relaxed_bare_face": "each element's outermost atom lies at a depth of 0.0 Å for O, 0.6 Å for Lu and 0.9 Å for Si", "note": "The lattice lengths are the unstrained crystal's, and the bare levels the strained film's.", "hse06_gap_eV": 6.72, "r2scan_rvv10_gap_without_spin_orbit_coupling_eV": 5.47, "spin_orbit_coupling_included": true, "bare_ionisation_energy_eV": 8.07, "bare_electron_affinity_eV": 1.35}, "fit": "4 cells of Lu₂Si₂O₇(110) on 3 of LaSeF(10-10), with [001] along [1-21-3], in 103.4 Å² and 266 atoms; the film is strained by +3.0% and −2.2% in the plane and −0.6% along its normal", "values": {"valence_offset_eV": -2.18, "conduction_offset_eV": 2.1, "work_of_separation_J_per_m2": 0.87, "shortest_distance_across_A": 2.09, "interface_dipole_eV": 0.42, "alignment": "straddling (type I), with the lower conduction edge in LaSeF and the higher valence edge in LaSeF"}, "standard_errors": {}, "definitions": {"valence_offset_eV": "The film's valence edge less the substrate's.", "conduction_offset_eV": "The film's conduction edge less the substrate's.", "work_of_separation_J_per_m2": "The energy to part the interface into two relaxed slabs, with the film still strained.", "shortest_distance_across_A": "The shortest distance between an atom of the substrate and one of the film.", "interface_dipole_eV": "How far joining raises the film's levels against the substrate's, from where a common vacuum level puts them."}, "search": ["the learned potential PET-MAD, with D3's dispersion, relaxed 32 placings, and has a work of separation of 0.86 J/m² for this one", "LaSeF ends, before relaxing and in one cell of its face, in F, La at 1.2 Å, Se₂ at 2.4 Å", "Lu₂Si₂O₇ ends, before relaxing and in one cell of its face, in O₂, Lu at 0.4 Å, Si at 0.9 Å, O at 1.6 Å"], "other_endings": [], "bonding": "shortest distance across 2.09 Å (Lu–F, the film's atom first); contacts within 1.17 times their covalent radii and 0.7 Å of both atoms' shortest: Lu–F 2.9 per nm² at 2.09–2.13 Å, O–La 3.9 per nm² at 2.42–2.51 Å, Si–La 1.0 per nm² at 3.08 Å, Lu–Se 1.0 per nm² at 3.24 Å", "structure": {"cell_A": [[4.205, 8.193, 0.0], [-8.411, 8.193, 0.0], [0.0, 0.0, 53.76]], "symbols": "F La Se Se La F La F Se Se La F La F Se Se La F La F Se Se La F La F Se Se La F F La Se Se La F La F Se Se La F La F Se Se La F La F Se Se La F La F Se Se La F F La Se Se La F La F Se Se La F La F Se Se La F La F Se Se La F La F Se Se La F O O Lu Si O O O Si Lu O O O O Lu Si O O O Si Lu O O O O Lu Si O O O Si Lu O O O O Lu Si O O O Si Lu O O O O Lu Si O O O Si Lu O O O O Lu Si O O O Si Lu O O O O Lu Si O O O Si Lu O O O O Lu Si O O O Si Lu O O O O Lu Si O O O Si Lu O O O O Lu Si O O O Si Lu O O O O Lu Si O O O Si Lu O O O O Lu Si O O O Si Lu O O O O Lu Si O O O Si Lu O O O O Lu Si O O O Si Lu O O O O Lu Si O O O Si Lu O O O O Lu Si O O O Si Lu O O", "substrate_atoms": 90, "positions_from_the_learned_potential_A": [[0.0, 10.24, 6.73], [-2.1, 10.24, 7.94], [0.0, 8.16, 9.1], [-4.2, 4.13, 9.1], [-2.1, 14.34, 10.29], [-2.1, 10.24, 10.3], [-4.2, 10.24, 11.51], [-4.2, 14.34, 11.53], [-2.11, 8.19, 12.73], [-2.11, 12.29, 12.73], [-4.21, 6.14, 13.94], [-0.0, 10.24, 13.94], [-2.1, 10.24, 15.16], [-6.31, 6.14, 15.16], [-0.0, 8.19, 16.37], [-0.0, 12.29, 16.37], [-2.1, 14.34, 17.59], [-2.1, 10.24, 17.59], [-4.21, 10.24, 18.8], [-4.21, 14.34, 18.8], [-2.11, 8.19, 20.01], [-2.1, 12.28, 20.0], [-4.16, 6.1, 21.26], [0.01, 10.2, 21.19], [-2.06, 10.28, 22.47], [-6.3, 6.22, 22.36], [-4.13, 8.31, 23.72], [-4.21, 12.25, 23.53], [-6.31, 6.45, 24.75], [-2.52, 12.9, 26.1], [-4.21, 10.24, 6.73], [-6.31, 10.24, 7.94], [-4.2, 8.16, 9.1], [-4.2, 12.32, 9.1], [2.1, 6.14, 10.29], [-6.31, 10.24, 10.3], [0.0, 2.05, 11.51], [0.0, 6.14, 11.53], [-6.31, 8.19, 12.73], [2.1, 4.1, 12.73], [-4.21, 14.34, 13.94], [-4.21, 10.24, 13.94], [-6.31, 10.24, 15.16], [2.1, 6.14, 15.16], [-4.21, 8.19, 16.37], [-4.21, 12.29, 16.37], [2.1, 6.14, 17.59], [-6.31, 10.24, 17.59], [0.0, 2.05, 18.8], [0.0, 6.14, 18.8], [-6.33, 8.23, 20.02], [2.08, 4.06, 20.0], [-4.22, 14.31, 21.21], [-4.19, 10.21, 21.21], [-6.27, 10.23, 22.45], [2.01, 6.01, 22.34], [4.04, 8.13, 23.76], [0.01, 3.82, 24.31], [2.17, 5.83, 24.72], [0.69, 6.68, 26.37], [0.0, 2.05, 6.73], [2.1, 10.24, 7.94], [-4.2, 16.35, 9.1], [0.0, 4.13, 9.1], [-2.1, 6.14, 10.29], [2.1, 10.24, 10.3], [0.0, 10.24, 11.51], [-4.2, 6.14, 11.53], [2.1, 8.19, 12.73], [-2.11, 4.1, 12.73], [-0.0, 6.14, 13.94], [-0.0, 2.05, 13.94], [-2.1, 2.05, 15.16], [-2.1, 6.14, 15.16], [4.21, 8.19, 16.37], [-0.0, 4.1, 16.37], [-2.1, 6.14, 17.59], [2.1, 10.24, 17.59], [0.0, 10.24, 18.8], [-4.21, 6.14, 18.8], [2.12, 8.2, 20.03], [-2.09, 4.08, 20.02], [-0.05, 6.23, 21.19], [-0.01, 2.13, 21.38], [2.04, 10.22, 22.54], [-2.02, 6.05, 22.5], [0.0, 8.18, 23.62], [0.02, 12.25, 23.56], [-2.01, 6.23, 24.98], [-4.23, 5.95, 25.98], [-0.83, 6.06, 46.78], [2.68, 7.7, 47.03], [-5.19, 13.93, 46.42], [0.02, 4.85, 46.14], [1.42, 5.37, 45.38], [-0.87, 4.25, 44.88], [-4.56, 14.32, 44.47], [0.06, 8.38, 43.76], [1.97, 5.58, 43.29], [-5.28, 11.86, 42.99], [0.47, 7.15, 42.78], [0.6, 4.63, 41.75], [-5.03, 14.31, 41.66], [-0.85, 6.23, 41.28], [1.15, 3.4, 40.82], [-5.88, 11.96, 40.07], [2.14, 7.27, 39.66], [-0.34, 6.7, 39.24], [1.04, 7.05, 38.49], [-5.37, 12.42, 38.03], [-1.18, 4.34, 37.66], [1.59, 5.83, 37.56], [1.67, 3.27, 36.54], [-3.96, 12.95, 36.45], [0.22, 4.87, 36.07], [-4.09, 14.33, 35.61], [0.45, 8.55, 34.86], [-5.2, 14.1, 34.45], [0.73, 5.34, 34.03], [2.11, 5.7, 33.28], [-1.15, 4.92, 32.82], [1.99, 7.07, 32.45], [-5.75, 12.66, 32.35], [-3.56, 14.23, 31.38], [0.21, 5.39, 31.16], [1.29, 3.52, 30.74], [0.07, 6.81, 30.38], [1.51, 7.08, 29.64], [-4.43, 12.99, 29.35], [1.72, 3.85, 28.51], [-5.15, 12.41, 27.97], [2.15, 7.53, 27.72], [-5.4, 13.68, 26.93], [-1.55, 5.07, 27.12], [1.28, 10.16, 46.78], [0.58, 3.6, 47.03], [-7.29, 9.84, 46.42], [2.13, 8.94, 46.14], [-0.68, 1.27, 45.38], [1.24, 8.35, 44.88], [-6.66, 10.23, 44.47], [-2.05, 4.29, 43.76], [-0.14, 1.48, 43.29], [-7.38, 7.76, 42.99], [-1.63, 3.05, 42.78], [2.7, 8.72, 41.75], [-7.14, 10.22, 41.66], [1.26, 10.32, 41.28], [3.25, 7.5, 40.82], [-7.98, 7.86, 40.07], [0.04, 3.17, 39.66], [-2.44, 2.6, 39.24], [-1.06, 2.96, 38.49], [-7.47, 8.33, 38.03], [0.92, 8.43, 37.66], [-0.51, 1.73, 37.56], [3.77, 7.37, 36.54], [-6.07, 8.86, 36.45], [2.32, 8.96, 36.07], [-6.19, 10.23, 35.61], [-1.66, 4.45, 34.86], [-7.3, 10.01, 34.45], [2.83, 9.43, 34.03], [0.01, 1.6, 33.28], [0.95, 9.02, 32.82], [-0.11, 2.98, 32.45], [-7.85, 8.57, 32.35], [-5.58, 10.18, 31.2], [2.19, 9.56, 31.06], [3.4, 7.62, 30.84], [-2.07, 2.83, 30.34], [-0.65, 3.04, 29.55], [-6.25, 8.89, 29.1], [-4.38, 15.96, 28.77], [-7.26, 8.34, 27.94], [-0.1, 3.31, 27.49], [0.53, 1.36, 27.07], [1.29, 9.42, 27.48], [-6.08, 8.11, 46.78], [-2.58, 9.75, 47.03], [-2.04, 7.79, 46.42], [-5.23, 6.89, 46.14], [-3.84, 7.42, 45.38], [-6.12, 6.3, 44.88], [-1.4, 8.18, 44.47], [-5.2, 10.43, 43.76], [-3.29, 7.63, 43.29], [-2.12, 5.72, 42.99], [-4.79, 9.19, 42.78], [-4.66, 6.68, 41.75], [-1.88, 8.17, 41.66], [-6.1, 8.28, 41.28], [-4.11, 5.45, 40.82], [-2.72, 5.81, 40.07], [-3.11, 9.32, 39.66], [-5.6, 8.74, 39.24], [-4.21, 9.1, 38.49], [-2.22, 6.28, 38.03], [-6.44, 6.39, 37.66], [-3.67, 7.88, 37.56], [-3.59, 5.32, 36.54], [-0.81, 6.81, 36.45], [-5.04, 6.92, 36.07], [-0.94, 8.19, 35.61], [-4.81, 10.6, 34.86], [-2.04, 7.96, 34.45], [-4.53, 7.38, 34.03], [-3.14, 7.74, 33.28], [-6.41, 6.97, 32.82], [-3.27, 9.12, 32.45], [-2.6, 6.52, 32.35], [-0.39, 8.02, 31.37], [-5.1, 7.51, 31.09], [-4.0, 5.58, 30.82], [-5.11, 8.92, 30.25], [-3.63, 9.13, 29.56], [-1.09, 6.61, 29.26], [-3.54, 5.91, 28.72], [-2.1, 6.3, 28.04], [-2.78, 9.68, 27.64], [-2.3, 7.59, 27.04], [-6.5, 7.17, 27.1], [-3.98, 12.21, 46.78], [-4.68, 5.65, 47.03], [0.07, 11.88, 46.42], [-3.13, 10.99, 46.14], [-1.73, 11.51, 45.38], [-4.02, 10.4, 44.88], [-3.51, 4.08, 44.47], [-3.1, 14.53, 43.76], [-1.19, 11.72, 43.29], [-0.02, 9.81, 42.99], [-2.68, 13.29, 42.78], [-2.55, 10.77, 41.75], [-3.98, 4.07, 41.66], [-4.0, 12.37, 41.28], [-2.01, 9.55, 40.82], [-0.62, 9.91, 40.07], [-5.22, 5.22, 39.66], [-3.5, 12.84, 39.24], [-2.11, 13.2, 38.49], [-0.11, 10.38, 38.03], [-4.34, 10.48, 37.66], [-1.56, 11.97, 37.56], [-1.48, 9.41, 36.54], [1.29, 10.91, 36.45], [-2.93, 11.01, 36.07], [-3.04, 4.09, 35.61], [-2.71, 14.69, 34.86], [0.06, 12.06, 34.45], [-2.43, 11.48, 34.03], [-1.04, 11.84, 33.28], [-4.3, 11.06, 32.82], [-1.17, 13.22, 32.45], [-0.49, 10.61, 32.35], [-2.46, 4.04, 31.36], [-3.02, 11.56, 31.13], [-1.85, 9.63, 30.89], [-3.17, 13.0, 30.39], [-1.74, 13.25, 29.67], [0.86, 11.2, 29.32], [-1.03, 9.42, 28.94], [0.13, 10.28, 28.17], [-1.14, 13.36, 27.65], [-0.89, 11.2, 27.3], [-4.28, 11.16, 27.46]], "relaxed_positions_A": [[0.0, 10.24, 6.73], [-2.1, 10.24, 7.94], [0.0, 8.16, 9.1], [-4.2, 4.13, 9.1], [-2.1, 14.34, 10.29], [-2.1, 10.24, 10.3], [-4.2, 10.24, 11.51], [-4.2, 14.34, 11.53], [-2.11, 8.19, 12.73], [-2.11, 12.29, 12.73], [-4.21, 6.14, 13.94], [0.0, 10.24, 13.94], [-2.1, 10.24, 15.16], [-6.31, 6.14, 15.16], [0.0, 8.19, 16.37], [0.0, 12.29, 16.37], [-2.1, 14.34, 17.59], [-2.1, 10.24, 17.59], [-4.21, 10.24, 18.8], [-4.21, 14.34, 18.8], [-2.11, 8.19, 20.02], [-2.1, 12.28, 20.01], [-4.16, 6.12, 21.26], [0.01, 10.2, 21.2], [-2.07, 10.27, 22.45], [-6.31, 6.23, 22.36], [-4.14, 8.31, 23.75], [-4.2, 12.25, 23.56], [-6.32, 6.41, 24.74], [-2.5, 12.89, 26.14], [-4.21, 10.24, 6.73], [-6.31, 10.24, 7.94], [-4.2, 8.16, 9.1], [-4.2, 12.32, 9.1], [2.1, 6.14, 10.29], [-6.31, 10.24, 10.3], [0.0, 2.05, 11.51], [0.0, 6.14, 11.53], [-6.31, 8.19, 12.73], [2.1, 4.1, 12.73], [-4.21, 14.34, 13.94], [-4.21, 10.24, 13.94], [-6.31, 10.24, 15.16], [2.1, 6.14, 15.16], [-4.21, 8.19, 16.37], [-4.21, 12.29, 16.37], [2.1, 6.14, 17.59], [-6.31, 10.24, 17.59], [0.0, 2.05, 18.8], [0.0, 6.14, 18.8], [-6.33, 8.22, 20.03], [2.08, 4.06, 20.0], [-4.22, 14.31, 21.21], [-4.2, 10.21, 21.22], [-6.28, 10.23, 22.45], [2.01, 6.01, 22.35], [4.04, 8.14, 23.78], [0.01, 3.83, 24.29], [2.14, 5.86, 24.71], [0.72, 6.72, 26.4], [0.0, 2.05, 6.73], [2.1, 10.24, 7.94], [-4.2, 16.35, 9.1], [0.0, 4.13, 9.1], [-2.1, 6.14, 10.29], [2.1, 10.24, 10.3], [0.0, 10.24, 11.51], [-4.2, 6.14, 11.53], [2.1, 8.19, 12.73], [-2.11, 4.1, 12.73], [0.0, 6.14, 13.94], [0.0, 2.05, 13.94], [-2.1, 2.05, 15.16], [-2.1, 6.14, 15.16], [4.21, 8.19, 16.37], [0.0, 4.1, 16.37], [-2.1, 6.14, 17.59], [2.1, 10.24, 17.59], [0.0, 10.24, 18.8], [-4.21, 6.14, 18.8], [2.12, 8.21, 20.03], [-2.09, 4.08, 20.03], [-0.05, 6.21, 21.2], [-0.01, 2.12, 21.37], [2.05, 10.22, 22.52], [-2.03, 6.06, 22.49], [-0.01, 8.18, 23.65], [0.02, 12.27, 23.58], [-2.05, 6.21, 24.96], [-4.24, 5.94, 26.0], [-0.81, 6.05, 46.73], [2.7, 7.68, 46.98], [-5.17, 13.92, 46.37], [0.04, 4.83, 46.09], [1.44, 5.35, 45.33], [-0.85, 4.24, 44.82], [-4.54, 14.31, 44.41], [0.07, 8.37, 43.71], [1.98, 5.56, 43.23], [-5.26, 11.85, 42.94], [0.49, 7.13, 42.72], [0.62, 4.61, 41.7], [-5.02, 14.3, 41.61], [-0.83, 6.21, 41.23], [1.17, 3.38, 40.77], [-5.86, 11.94, 40.02], [2.16, 7.26, 39.61], [-0.32, 6.68, 39.19], [1.06, 7.04, 38.44], [-5.35, 12.41, 37.97], [-1.17, 4.32, 37.6], [1.61, 5.81, 37.5], [1.69, 3.25, 36.49], [-3.95, 12.94, 36.4], [0.24, 4.85, 36.02], [-4.07, 14.32, 35.56], [0.46, 8.53, 34.8], [-5.18, 14.09, 34.4], [0.74, 5.32, 33.98], [2.13, 5.68, 33.23], [-1.13, 4.9, 32.76], [2.01, 7.06, 32.39], [-5.73, 12.65, 32.29], [-3.54, 14.23, 31.36], [0.22, 5.38, 31.13], [1.3, 3.52, 30.72], [0.08, 6.8, 30.36], [1.52, 7.09, 29.63], [-4.42, 12.98, 29.33], [1.73, 3.82, 28.51], [-5.15, 12.4, 27.96], [2.16, 7.53, 27.73], [-5.41, 13.68, 26.94], [-1.52, 5.07, 27.12], [1.29, 10.14, 46.73], [0.59, 3.59, 46.98], [-7.28, 9.82, 46.37], [2.14, 8.93, 46.09], [-0.66, 1.26, 45.33], [1.25, 8.34, 44.82], [-6.64, 10.21, 44.41], [-2.03, 4.27, 43.71], [-0.12, 1.47, 43.23], [-7.36, 7.75, 42.94], [-1.61, 3.03, 42.72], [2.72, 8.71, 41.7], [-7.12, 10.2, 41.61], [1.27, 10.31, 41.23], [3.27, 7.48, 40.77], [-7.96, 7.84, 40.02], [0.06, 3.16, 39.61], [-2.43, 2.58, 39.19], [-1.04, 2.94, 38.44], [-7.46, 8.31, 37.97], [0.94, 8.42, 37.6], [-0.49, 1.72, 37.5], [3.79, 7.35, 36.49], [-6.05, 8.84, 36.4], [2.34, 8.95, 36.02], [-6.18, 10.22, 35.56], [-1.64, 4.44, 34.8], [-7.28, 9.99, 34.4], [2.85, 9.42, 33.98], [0.03, 1.58, 33.23], [0.97, 9.0, 32.76], [-0.1, 2.96, 32.39], [-7.84, 8.55, 32.29], [-5.56, 10.18, 31.18], [2.22, 9.54, 31.04], [3.41, 7.61, 30.83], [-2.05, 2.81, 30.33], [-0.63, 3.04, 29.53], [-6.24, 8.88, 29.09], [-4.38, 15.94, 28.78], [-7.26, 8.32, 27.95], [-0.09, 3.31, 27.49], [0.52, 1.37, 27.1], [1.3, 9.41, 27.48], [-6.07, 8.1, 46.73], [-2.56, 9.73, 46.98], [-2.02, 7.77, 46.37], [-5.22, 6.88, 46.09], [-3.82, 7.4, 45.33], [-6.11, 6.29, 44.82], [-1.39, 8.16, 44.41], [-5.18, 10.42, 43.71], [-3.27, 7.61, 43.23], [-2.11, 5.7, 42.94], [-4.77, 9.18, 42.72], [-4.64, 6.66, 41.7], [-1.86, 8.15, 41.61], [-6.09, 8.26, 41.23], [-4.09, 5.43, 40.77], [-2.71, 5.79, 40.02], [-3.09, 9.3, 39.61], [-5.58, 8.73, 39.19], [-4.19, 9.09, 38.44], [-2.2, 6.26, 37.97], [-6.42, 6.37, 37.6], [-3.65, 7.86, 37.5], [-3.57, 5.3, 36.49], [-0.79, 6.79, 36.4], [-5.02, 6.9, 36.02], [-0.92, 8.17, 35.56], [-4.79, 10.58, 34.8], [-2.03, 7.94, 34.4], [-4.51, 7.37, 33.98], [-3.13, 7.73, 33.23], [-6.39, 6.95, 32.76], [-3.25, 9.11, 32.39], [-2.58, 6.5, 32.29], [-0.37, 8.03, 31.35], [-5.08, 7.5, 31.07], [-3.99, 5.57, 30.79], [-5.09, 8.91, 30.24], [-3.61, 9.14, 29.55], [-1.09, 6.61, 29.26], [-3.53, 5.89, 28.71], [-2.1, 6.3, 28.04], [-2.78, 9.68, 27.64], [-2.31, 7.59, 27.04], [-6.51, 7.14, 27.11], [-3.96, 12.19, 46.73], [-4.66, 5.64, 46.98], [0.08, 11.87, 46.37], [-3.11, 10.97, 46.09], [-1.72, 11.5, 45.33], [-4.0, 10.38, 44.82], [-3.49, 4.06, 44.41], [-3.08, 14.51, 43.71], [-1.17, 11.71, 43.23], [-0.0, 9.8, 42.94], [-2.66, 13.27, 42.72], [-2.53, 10.76, 41.7], [-3.96, 4.06, 41.61], [-3.98, 12.36, 41.23], [-1.99, 9.53, 40.77], [-0.6, 9.89, 40.02], [-5.2, 5.21, 39.61], [-3.48, 12.82, 39.19], [-2.09, 13.18, 38.44], [-0.1, 10.36, 37.97], [-4.32, 10.47, 37.6], [-1.55, 11.96, 37.5], [-1.47, 9.4, 36.49], [1.31, 10.89, 36.4], [-2.92, 11.0, 36.02], [-3.02, 4.07, 35.56], [-2.69, 14.68, 34.8], [0.08, 12.04, 34.4], [-2.41, 11.46, 33.98], [-1.02, 11.82, 33.23], [-4.29, 11.05, 32.76], [-1.15, 13.2, 32.39], [-0.48, 10.6, 32.29], [-2.44, 4.04, 31.33], [-3.0, 11.54, 31.11], [-1.84, 9.62, 30.87], [-3.15, 12.99, 30.37], [-1.72, 13.24, 29.65], [0.87, 11.18, 29.32], [-1.04, 9.42, 28.93], [0.13, 10.28, 28.16], [-1.13, 13.36, 27.65], [-0.87, 11.22, 27.29], [-4.29, 11.15, 27.45]], "largest_force_eV_per_A": 0.021}, "notes_on_the_results": {"warnings": ["The joined cell has rearranged, moving an atom of F in LaSeF by 2.2 Å, and another search could end elsewhere.", "The crystals have begun to react or mix, and the values include that. These atoms have lost at least half of their shortest bonds to their own crystal, and are bonded to the other: 2 F of LaSeF (from La to Lu)."]}, "run_times": ["structure search with the learned potential PET-MAD and D3 (266 atoms): 1,184 s on 16 vCPUs (AMD EPYC).", "r²SCAN+rVV10 potentials and edges of a bulk crystal in our DFT code (6 atoms): 6 s on 16 vCPUs (AMD EPYC).", "HSE06 band edges of a bulk crystal in our DFT code (6 atoms): 10 s on 16 vCPUs (AMD EPYC).", "r²SCAN+rVV10 potentials and edges of a bulk crystal in our DFT code (11 atoms): 4 s on 16 vCPUs (AMD EPYC).", "HSE06 band edges of a bulk crystal in our DFT code (11 atoms): 17 s on 16 vCPUs (AMD EPYC).", "r²SCAN+rVV10 relaxation of a slab in our DFT code, 3 runs (176 to 266 atoms): 1,058 to 3,758 s each on 16 vCPUs (AMD EPYC).", "r²SCAN+rVV10 single point of a slab in our DFT code (266 atoms): 1,008 s on 60 vCPUs (AMD EPYC).", "r²SCAN+rVV10 relaxation of a slab in our DFT code (90 atoms): 138 s on 16 vCPUs (Intel Xeon).", "r²SCAN+rVV10 single point of a slab in our DFT code (90 atoms): 82 s on 16 vCPUs (AMD EPYC).", "r²SCAN+rVV10 single point of a slab in our DFT code (176 atoms): 628 s on 16 vCPUs (AMD EPYC)."]}